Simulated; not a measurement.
{"property": "nucleation of a metal on a surface: a small cluster, flat against heaped", "metal": "Pt", "atoms": 2, "substrate": "Ru(0001)", "series": ["Pt clusters on Ru(0001), by the number of atoms", "Clusters of 2 atoms on Ru(0001), by the metal", "Clusters of 2 Pt atoms, by the substrate"], "slab": "The slab was cut from the bulk crystal, and its lowest 32 atoms are held. Its cell has 64 atoms.", "method": "Plane-wave PAW DFT, with a dipole correction, a 3×3 k-mesh and 0.15 eV of Gaussian smearing, from which the energies are extrapolated to none. r²SCAN+rVV10 (cutoff 570 eV) chose the structures. RPBE (420 eV) and PBEsol (420 eV) relaxed those again wherever they give a value, with no wider search. Each of these has its own lattice constant, with r²SCAN+rVV10's c/a. In the DFT code each final energy had a search for lower electronic states with collinear spins, which doesn't try every magnetic order. There is no spin–orbit, zero-point or thermal term, and no vibrations were calculated. The free atom is in each method's lowest state, which needn't be the real atom's.", "search": "The learned potentials PET-MAD-S v1.6.0 and PET-OMat-S v1.0.0 (with D3) relaxed 200 random, grown and altered starts, and any that split or came within 4.3 Å of its periodic image was dropped. r²SCAN+rVV10 at 450 eV on a 2×2 k-mesh shifted off Γ began to relax 9 of their low structures, and went on with 4, of which 3 had the full settings. A potential also chose some of the relaxations' steps, but every structure here ends on DFT's own forces (at most 0.06 eV/Å, or 0.08 in the other relaxed methods).", "definitions": "A cluster is heaped if an atom sits on top of others, or stands over 1.2 Å above one and clearly further from the slab, so an upright one counts. Any other is called flat, and can be tilted, puckered or even three-dimensional. Either may be a saddle. One under which a bond of the slab has parted counts apart, as reacted. Reactions, alloying and defects weren't searched for. But for their difference, the energies are of the lower of flat and heaped, and a positive binding is a gain.", "known_errors": "This method missed our own marks against measurements. In r²SCAN+rVV10, dimers' binding on metals had a median error of 47% (0.09 eV; always guessing the measured median gives 34%), too strong in 6 of 14, with the right sign in 10 of 11 changes over 0.1 eV. Lone atoms' binding, nearly all on metals, had a median error of 26% (0.53 eV; always guessing the measured median gives 15%), too strong in 21 of 26, with the right sign in 48 of 62 changes over 0.1 eV. Whether the flat cluster of six is the lower gave the observed wetting in 50 of 59 pairs, and wrongly said 'wets' in 9 and 'does not wet' in 0, while guessing that metals alone are wetted gets 50. No nitride, silica or passivated face was among these. A search of twice the effort from another seed, on 25 random pairs of this sort, ended over 0.1 eV lower for 8 of 129 structures and as much higher for 1 (by at most 1.2 eV, or 11% of that one's binding against free atoms). It found 6 forms that the first hadn't, and missed 3. With a denser mesh (and a metal one layer thicker) or a wider sheet, the binding per atom of 12 clusters of four against free atoms moved by at most 0.09 eV (2%). Heaped less flat moved by at most 0.11 eV (10% of its mean size), but for one case whose new search missed the lowest heap, by 2.0 eV.", "doubts": ["Some of these results are doubtful; see the notes after them."], "energies_eV": {"heaped less flat, for the whole cluster (positive if flat is lower)": {"r²SCAN+rVV10": 2.85, "RPBE": 2.21, "PBEsol": 2.83}, "binding per atom, against lone adatoms": {"r²SCAN+rVV10": 0.12, "RPBE": 0.07, "PBEsol": 0.15}, "binding of the last atom, against a lone adatom": {"r²SCAN+rVV10": 0.24, "RPBE": 0.14, "PBEsol": 0.31}, "energy per atom over the bulk metal": {"r²SCAN+rVV10": 0.41, "RPBE": 0.12, "PBEsol": 0.43}, "binding per atom, against free atoms": {"r²SCAN+rVV10": 5.7, "RPBE": 4.71, "PBEsol": 5.98}}, "agreement_on_the_sign": {"heaped less flat, for the whole cluster (positive if flat is lower)": "all 3 methods agree", "binding per atom, against lone adatoms": "all 3 methods agree"}, "structures_in_r²SCAN+rVV10": {"surface_cell_ang": [[10.79, 0.0], [5.39, 9.34]], "flat": {"shape": "a line", "raised_atoms": 0, "distances_between_neighbours_ang": [2.67], "each_atom's_nearest_in_the_slab_ang": ["Ru 2.52, Ru 2.56, Ru 2.59", "Ru 2.52, Ru 2.56, Ru 2.59"], "heights_over_the_clean_slab's_highest_atom_but_H_ang": [2.01, 2.01], "largest_move_of_a_slab_atom_but_H_ang": 0.1, "bader_charge_e": -0.7, "atoms'_Hirshfeld_moments_muB": [0.0, 0.0], "moment_of_the_cell_muB": 0.0, "work_function_eV": 4.89, "binding_within_the_cluster_lifted_off_and_frozen_eV": 2.8, "binding_of_that_frozen_cluster_to_the_slab_eV": 8.61, "distance_to_its_periodic_image_ang": 8.1, "atoms_from_its_middle_ang": ["Pt -0.67 -1.16 0.00", "Pt 0.67 1.16 0.00"], "nearest_slab_atoms_ang": ["Ru 0.67 -1.96 -1.98", "Ru 2.03 0.40 -1.98", "Ru -0.80 0.46 -1.98", "Ru 0.60 2.82 -1.98", "Ru -2.15 -1.93 -1.98"]}, "heaped": {"shape": "a line", "raised_atoms": 1, "distances_between_neighbours_ang": [2.31], "each_atom's_nearest_in_the_slab_ang": ["Ru 4.47", "Ru 2.49, Ru 2.49, Ru 2.49"], "heights_over_the_clean_slab's_highest_atom_but_H_ang": [4.18, 1.87], "largest_move_of_a_slab_atom_but_H_ang": 0.13, "bader_charge_e": -0.51, "atoms'_Hirshfeld_moments_muB": [0.0, 0.0], "moment_of_the_cell_muB": 0.0, "work_function_eV": 5.39, "binding_within_the_cluster_lifted_off_and_frozen_eV": 3.7, "binding_of_that_frozen_cluster_to_the_slab_eV": 4.85, "distance_to_its_periodic_image_ang": 10.8, "atoms_from_its_middle_ang": ["Pt 0.00 0.00 1.15", "Pt 0.00 0.00 -1.15"], "nearest_slab_atoms_ang": ["Ru 0.00 1.68 -2.99", "Ru 1.46 -0.84 -2.99", "Ru -1.46 -0.84 -2.99"]}}, "lone_adatom": {"binding_against_the_free_atom_eV": {"r²SCAN+rVV10": 5.58, "RPBE": 4.64, "PBEsol": 5.83}, "in_r²SCAN+rVV10": {"each_atom's_nearest_in_the_slab_ang": ["Ru 2.52, Ru 2.52, Ru 2.52"], "heights_over_the_clean_slab's_highest_atom_but_H_ang": [1.93], "largest_move_of_a_slab_atom_but_H_ang": 0.11, "bader_charge_e": -0.4, "atoms'_Hirshfeld_moments_muB": [0.0], "moment_of_the_cell_muB": 0.0, "work_function_eV": 4.93}}, "free_atom's_unpaired_electrons": {"r²SCAN+rVV10": 2.0, "RPBE": 2.0, "PBEsol": 2.0}, "bulk_metal_cohesive_energy_eV": {"r²SCAN+rVV10": 6.11, "RPBE": 4.83, "PBEsol": 6.41}, "clean_slab_in_r²SCAN+rVV10": {"work_function_eV": 5.15}, "notes_on_the_results": {"doubts": ["The program questioned the state or energy of the free atom in PBEsol (fractionally_occupied_shell)."]}, "run_times": ["search for a cluster's structures on the learned potential PET-MAD-S v1.6.0, 2 runs (65 to 66 atoms): 74 to 136 s each on 8 vCPUs (Intel Xeon).", "search for a cluster's structures on the learned potential PET-OMat-S v1.0.0, 2 runs (65 to 66 atoms): 92 to 193 s each on 8 vCPUs (AMD EPYC, Intel Xeon).", "r²SCAN+rVV10 points of a first look at a cluster (first steps chosen on PET-MAD-S v1.6.0, corrected to them), in the DFT code, 6 runs (65 to 66 atoms): 65 to 180 s each on 8 vCPUs (AMD EPYC, Intel Xeon).", "r²SCAN+rVV10 points of a first look at a cluster (first steps chosen on PET-OMat-S v1.0.0, corrected to them), in the DFT code, 7 runs (65 to 66 atoms): 63 to 135 s each on 8 vCPUs (AMD EPYC, Intel Xeon).", "r²SCAN+rVV10 points that relax a cluster (first steps chosen on PET-OMat-S v1.0.0, corrected to them), in the DFT code, 2 runs (66 atoms): 235 to 366 s each on 8 vCPUs (AMD EPYC).", "r²SCAN+rVV10 points that relax a cluster, with the search for lower states (first steps chosen on PET-MAD-S v1.6.0, corrected to them), in the DFT code, 3 runs (65 to 66 atoms): 891 to 2,959 s each on 16 vCPUs (AMD EPYC, Intel Xeon).", "r²SCAN+rVV10 points that relax a cluster, with the search for lower states (first steps chosen on PET-OMat-S v1.0.0, corrected to them), in the DFT code (66 atoms): 4,181 s on 16 vCPUs (Intel Xeon).", "RPBE points that relax a cluster, with the search for lower states (first steps chosen on PET-MAD-S v1.6.0, corrected to them), in the DFT code, 3 runs (65 to 66 atoms): 218 to 468 s each on 16 vCPUs (AMD EPYC, Intel Xeon).", "PBEsol points that relax a cluster, with the search for lower states (first steps chosen on PET-MAD-S v1.6.0, corrected to them), in the DFT code, 3 runs (65 to 66 atoms): 231 to 562 s each on 16 vCPUs (AMD EPYC, Intel Xeon).", "r²SCAN+rVV10 single points of a cluster lifted off its slab, with the search for lower states, in the DFT code, 2 runs (2 atoms): 46 to 274 s each on 8 vCPUs (AMD EPYC, Intel Xeon).", "r²SCAN+rVV10 relaxation of a bulk metal in the DFT code, 2 runs (1 to 2 atoms): 10 to 12 s each on 8 vCPUs (AMD EPYC).", "r²SCAN+rVV10 relaxation of a clean slab (64 atoms): 989 s on 16 vCPUs (AMD EPYC).", "test of whether clusters break a slab's bonds, on the learned potential PET-MAD-S v1.6.0 (68 atoms): 106 s on 4 vCPUs (AMD EPYC).", "test of whether clusters break a slab's bonds, on the learned potential PET-OMat-S v1.0.0 (68 atoms): 56 s on 4 vCPUs (AMD EPYC).", "RPBE relaxation of a bulk metal in the DFT code, 2 runs (1 to 2 atoms): 8 s each on 8 vCPUs (AMD EPYC).", "RPBE relaxation of a clean slab, 2 runs (64 atoms): 16 to 204 s each on 16 vCPUs (AMD EPYC).", "PBEsol relaxation of a bulk metal in the DFT code, 2 runs (1 to 2 atoms): 7 to 8 s each on 8 vCPUs (AMD EPYC).", "PBEsol relaxation of a clean slab, 2 runs (64 atoms): 16 to 181 s each on 16 vCPUs (AMD EPYC).", "r²SCAN+rVV10 single point of a clean slab, with the search for lower states, in the DFT code (64 atoms): 2,012 s on 16 vCPUs (AMD EPYC).", "r²SCAN+rVV10 states of a free atom in the DFT code (1 atoms): 323 s on 8 vCPUs (AMD EPYC).", "RPBE single point of a clean slab, with the search for lower states, in the DFT code (64 atoms): 220 s on 16 vCPUs (AMD EPYC).", "RPBE states of a free atom in the DFT code (1 atoms): 24 s on 8 vCPUs (AMD EPYC).", "PBEsol single point of a clean slab, with the search for lower states, in the DFT code (64 atoms): 203 s on 16 vCPUs (AMD EPYC).", "PBEsol states of a free atom in the DFT code (1 atoms): 16 s on 8 vCPUs (AMD EPYC)."]}